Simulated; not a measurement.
{"formula": "Au4AlP10", "space_group": "R3m", "property": "plasma frequency and Fermi velocity", "method": {"name": "r²SCAN", "program": "The DFT code and BoltzTraP2 26.3.1", "known_error": "In our tests on 28 metals, its plasma frequencies missed the measured ones by 13% in the median and were mostly too high, most of all in the magnets Fe and FeSn, at 1.7 and 2.6 times the measured."}, "notes": ["BoltzTraP2 interpolated the bands from 231 irreducible k-points. The sums over the Fermi surface are at 300 K, without spin–orbit coupling. The plasma frequency is Drude's, unscreened. All electrons are taken to have one mean free path λ, which isn't calculated. Correlations that make electrons heavier are left out."], "structure": {"cell": {"a": 7.303, "c": 18.31}, "sites": [["Au", "3a", 0, 0, 0], ["Au", "9b", 0.1273, 0.8727, 0.4696], ["Al", "3a", 0, 0, 0.5861], ["P", "3a", 0, 0, 0.1285], ["P", "9b", 0.1637, 0.8363, 0.3285], ["P", "9b", 0.1693, 0.8307, 0.8335], ["P", "9b", 0.1739, 0.8261, 0.953]], "relaxed_in": "r²SCAN", "starting_structure": "a guess, made by putting other elements into another crystal's structure, and relaxing or resizing it with learned potentials"}, "values": {"plasma_frequency_eV": 1.85, "rms_fermi_velocity_1e5_m_per_s": 3.0, "resistivity_times_mean_free_path_1e-16_ohm_m2": 47.1, "lowest_plasma_frequency_eV": 0.82, "highest_plasma_frequency_eV": 2.2, "resistivity_times_mean_free_path_along_best_axis_1e-16_ohm_m2": 34.1, "resistivity_times_mean_free_path_along_worst_axis_1e-16_ohm_m2": 200}, "ground_state": {"method": "r²SCAN", "program": "dft", "energy_above_hull_meV_per_atom": 36, "magnetic_order": "none"}, "notes_on_the_results": {"notes": ["The plasma frequency is 2.20 eV in the ab plane and 0.82 along c, with a root mean square of 1.85. On their own k-mesh, these sums have 0.27 states per eV and atom at the Fermi level.", "The resistivity times λ is 34.1 × 10⁻¹⁶ Ω m² in the ab plane and 200 along c, with a harmonic mean of 47.1."]}, "run_times": {"this_property": ["r²SCAN single point with band energies, 5 runs (15 atoms, 196 k-points): from 14 s (bands at 40 k-points) to 45 s (bands at 320 k-points) on 16 vCPUs (AMD EPYC), summing to 2.4 min.", "BoltzTraP2, band interpolation and Boltzmann transport, 3 runs (15 atoms, 6 bands): from 2 s (40 irreducible k-points) to 3 s (231 irreducible k-points) on 4 vCPUs (AMD EPYC), summing to 7 s.", "Together these used 39 vCPU-minutes."]}}